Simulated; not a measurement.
{"reaction": "IrH(CO)3 + N2H4 → IrH(NH2)2(CO)3", "what": "Oxidative addition in the gas: the metal inserts into the N–NH2 bond of N2H4.", "about": "One reaction of two uncharged molecules in the gas. The first is a precursor for atomic layer or chemical vapour deposition, a fragment of one or the product of its earlier exchanges, and the other a co-reactant, etchant, by-product or radical that it may meet. Such reactions run where doses overlap, and are only analogues of those on a surface. The reaction was listed by rule, so the same pair may react faster in another way, and its molecules may never have been made. Each is taken as a monomer, though some, such as BH3 and many of Al's, dimerise. Formulas show which atoms are joined, and no multiple bonds.", "method": {"program": "PySCF 2.15.1, in Gaussian basis sets with density fitting. Elements beyond Kr have scalar-relativistic core potentials, and lighter ones no relativity.", "search": "The learned potential OrbMol-v2 searched each molecule's shapes, conformers and spins. It sought the path from random guesses with the bonds half made, and by drawing the free molecules together, and followed each saddle down on both sides. Isomers of one complex are taken to interconvert freely.", "structures": "The lowest few forms of each molecule and the lowest path's saddles were relaxed in ωB97X-D3(BJ), in def2-TZVP with def2-SVP on C and H. So were that path's intermediates, and the reactants' complex and the deepest one where the potential binds them by over 34 kJ/mol, in one whole spin. That functional also gave the harmonic vibrations (by finite differences), the dipoles, the Mayer bond orders and the Hirshfeld charges, whose free atoms are spherical, spin-restricted Hartree–Fock ones.", "energies": "Single points on those structures in def2-TZVPD, with no counterpoise correction. ωB97M-V is the main method, and each molecule has the spin that is lowest in it. Open shells are unrestricted, and so is a singlet saddle, pair's complex or molecule with a partly filled d shell, where ωB97X-D3(BJ) finds that lower. Those states were tested for stability only in that functional, from which the others start. The d⁰ molecules of Cr, Ru and Os were tested too, unless a doubt says otherwise, but are taken as open shells only where all four functionals prefer that by 8 kJ/mol or more, since exact exchange favours it. Other singlet molecules are restricted and untested. r²SCAN has no exact exchange, and usually puts barriers too low. Spin–orbit coupling is left out, but for the levels of free O, OH and halogen atoms, which are from separate first-order PBE0 runs in our DFT code.", "CCSD(T)": "On restricted Hartree–Fock orbitals with a frozen core, in def2-TZVPP, plus MP2's change on going to def2-QZVPP. It isn't extrapolated to a complete basis. Transition metals' outer s and p shells, and the d shells of Ga to Br and In to I, are correlated in these valence bases with no counterpoise correction, which overbinds their saddles and complexes (by up to 26 kJ/mol, or 39%, in a few tests in MP2).", "thermal_terms": "Ideal gases at 1 bar, of rigid rotors with unscaled harmonic vibrations, each in one conformer. The entropy of modes under about 100 cm⁻¹ is damped by Grimme's formula. All the methods share these terms."}, "known_errors": ["Against measurements on small molecules, ωB97M-V missed three of our five marks. Its reaction enthalpies are off by 7 kJ/mol on average (8%) in 27 cases with no transition metal, which passed, and by 20 (24%) in 14 with one, which missed. Its 16 rates of abstraction are off threefold on average, which passed. Its 12 other rates are off twentyfold, and their changes between like cases by 106%, which missed. The worst are its only two of transition metals: Ti(NMe2)4 with NH3 is ten million times too slow, for no known reason, and Fe(CO)4 with H2, which changes spin, 20,000 times too fast. Its 20 activation energies are off by 7 kJ/mol (42%), which missed. In that order CCSD(T), which lacks that Ti case, is off by 6%, 16%, elevenfold, eightfold and 21%. Four more cases have no calculated rate. Nearly all the rates are of silanes and germanes, and none is of Mo, W, Ru, Rh or Ir, nor of an exchange between centres, a silylation, an addition to an oxo or a transfer of O.", "In 47 random cases with a rate, most of them small, a separate search from other random starts gave one over ten times higher in 1 (2%), by 300,000 times, and over ten times lower in 2.", "DFT refines only the potential's lowest saddle for a stage, unless that fails. "], "molecules": {"IrH(CO)3": {"spin": "singlet", "charges_e": ["Ir -0.10"], "dipole_D": 0.53, "symmetry_number": 2}, "N2H4": {"spin": "singlet", "reacting_bonds": ["N–N 1.42 Å, order 1.08"], "charges_e": ["N -0.23"], "dipole_D": 2.04, "symmetry_number": 2}, "IrH(NH2)2(CO)3": {"spin": "singlet", "reacting_bonds": ["Ir–N 2.07 Å, order 0.80", "Ir–N 2.07 Å, order 0.84"], "charges_e": ["Ir +0.19"], "dipole_D": 2.38, "symmetry_number": 1}}, "the_parted_bond_in_the_product": "N–N 2.79 Å, order 0.02", "reaction_enthalpy_at_298_K_kJ_mol": {"ωB97M-V": -76.4, "PW6B95-D3(BJ)": -60.1, "PBE0-D3(BJ)": -66.1, "r²SCAN-D4": -88.3, "CCSD(T)": -92.8, "range": "32.7 kJ/mol, 43% of their mean size", "signs": "agree"}, "of_which_zero_point_kJ_mol": 2.3, "reaction_entropy_at_298_K_J_mol_K": -154.4, "ωB97M-V_reaction_free_energy_at_1_bar_kJ_mol": {"100 °C": -18.4, "200 °C": -2.7, "300 °C": 12.7, "400 °C": 27.9}, "doubts": ["A single product has to lose its energy in collisions, so at a reactor's low pressure the rate can be far lower, or the product may fall apart in another way."], "run_times": ["search over shapes, conformers and spins, with the learned potential OrbMol-v2, 3 runs (6 to 14 atoms): 16 to 126 s each on 4 vCPUs (AMD EPYC).", "ωB97X-D3(BJ) relaxations and vibrations, and single points in four functionals, in PySCF, 2 runs (8 to 14 atoms): 1,010 to 1,256 s each on 16 vCPUs (AMD EPYC).", "ωB97X-D3(BJ) relaxations and vibrations, and single points in four functionals, in PySCF (6 atoms): 35 s on 4 vCPUs (AMD EPYC).", "ωB97X-D3(BJ) relaxations and vibrations, and single points in four functionals, in PySCF (14 atoms): 2,084 s on 8 vCPUs (AMD EPYC).", "search for a reaction's path, with the learned potential OrbMol-v2, 3 runs (14 atoms): 347 to 476 s each on 16 vCPUs (AMD EPYC, Intel Xeon).", "ωB97X-D3(BJ) saddle search and vibrations, and single points in four functionals, in PySCF (14 atoms): 6,713 s on 8 vCPUs (AMD EPYC).", "ωB97X-D3(BJ) relaxation of a complex, its vibrations, and single points in four functionals, in PySCF (14 atoms): 871 s on 8 vCPUs (AMD EPYC).", "CCSD(T) in a triple-zeta basis, and MP2 in that and a quadruple-zeta one, in PySCF, 2 runs (14 atoms): 75 to 2,371 s each on 32 vCPUs (AMD EPYC).", "CCSD(T) in a triple-zeta basis, and MP2 in that and a quadruple-zeta one, in PySCF (8 atoms): 777 s on 16 vCPUs (Intel Xeon).", "CCSD(T) in a triple-zeta basis, and MP2 in that and a quadruple-zeta one, in PySCF (6 atoms): 22 s on 4 vCPUs (AMD EPYC)."]}